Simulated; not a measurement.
{"series": "Diffusion of Ni in place of Si, with one Si vacancy, along grain boundaries of WSi2 (C11b)", "what_changes": "the boundary", "about": "These values are gathered from the members' own records, and the series may have further members that aren't given here. A pair of members is compared in the methods that have both. The methods disagree on it if two put it in opposite orders, each by more than any stated margin, and it's otherwise too close to tell if one is within that margin. Signs are counted likewise. A percentage is null where the mean size is within the margin. Agreement between methods doesn't show that they're right.", "quantities": [{"quantity": "migration barrier in the easiest direction, in eV", "methods_and_checks": ["r²SCAN forms and saddles in the DFT code, from a learned potential's search, with the other methods as single points on those structures, scaled to their own lattices. They're at 0 K, with one defect in a small periodic cell. Each migration barrier counts from the lowest state in its own cell, so a boundary that binds the mover can have a higher one than the crystal and still carry more. A migration barrier leaves out the cost of forming the defect. Antisites weren't sought beside a guest, while one of the host's own defects stands for any small group that was found with that atom less or more. Too few measurements could be compared to pass or fail our migration barriers in conducting compounds. The mean error of r²SCAN was 1.56 eV for 3 loosely measured activation energies of guests in films of TiN (205% of their size, with all of ours too high). Such measurements disagree widely, and a film may have open gaps between its grains."], "members": [{"member": "(211) twin boundary", "r²SCAN": 2.53, "PBEsol": 2.67, "RPBE": 2.39}, {"member": "(112)[1-10] symmetric tilt boundary", "note": "For Ni in place of Si, with one Si vacancy, at the boundary: in this narrow cell it can travel through its periodic image, by a closed row of displaced atoms or by leaving a part of itself behind, which is no lone defect's route. Such forms, and the hops whose proposed paths do so, were set aside. ", "r²SCAN": 1.58, "PBEsol": 1.54, "RPBE": 1.44}, {"member": "(114)[1-10] symmetric tilt boundary", "r²SCAN": 1.94, "PBEsol": 1.84, "RPBE": 1.74}], "agreement": {"margin": 0.05, "all methods": {"on_each_member's_sign": {"agree": 3, "disagree": 0}, "on_each_pair's_order": {"agree": 3, "disagree": 0}}, "PBEsol against r²SCAN": {"on_each_member's_sign": {"agree": 3, "disagree": 0}, "on_each_pair's_order": {"agree": 3, "disagree": 0}, "mean_difference": 0.0, "mean_absolute_difference_as_percent_of_the_mean_size": 4.6, "mean_absolute_difference_in_changes_between_members_as_percent_of_their_mean_size": 25.3}, "RPBE against r²SCAN": {"on_each_member's_sign": {"agree": 3, "disagree": 0}, "on_each_pair's_order": {"agree": 3, "disagree": 0}, "mean_difference": -0.16, "mean_absolute_difference_as_percent_of_the_mean_size": 7.9, "mean_absolute_difference_in_changes_between_members_as_percent_of_their_mean_size": 6.3}}}, {"quantity": "segregation energy of the lowest state, in eV (negative where it's bound)", "methods_and_checks": [{"for": ["(211) twin boundary", "(114)[1-10] symmetric tilt boundary"], "about": "r²SCAN forms and saddles in the DFT code, from a learned potential's search, with the other methods as single points on those structures, scaled to their own lattices. They're at 0 K, with one defect in a small periodic cell. Each migration barrier counts from the lowest state in its own cell, so a boundary that binds the mover can have a higher one than the crystal and still carry more. A migration barrier leaves out the cost of forming the defect. Antisites weren't sought beside a guest, while one of the host's own defects stands for any small group that was found with that atom less or more. Too few measurements could be compared to pass or fail our migration barriers in conducting compounds. The mean error of r²SCAN was 1.56 eV for 3 loosely measured activation energies of guests in films of TiN (205% of their size, with all of ours too high). Such measurements disagree widely, and a film may have open gaps between its grains. The perfect crystal's energy, from which a segregation energy counts, is corrected to a cell of 432 sites, by a method's own change there, or else by that of r²SCAN (or RPBE, for RPBE+D4). In MoSi2 and WSi2 a defect's energy can converge slowly with the cell's size. So a weak binding's sign may differ at a lower coverage. "}, {"for": ["(112)[1-10] symmetric tilt boundary"], "about": "r²SCAN forms and saddles in the DFT code, from a learned potential's search, with the other methods as single points on those structures, scaled to their own lattices. They're at 0 K, with one defect in a small periodic cell. Each migration barrier counts from the lowest state in its own cell, so a boundary that binds the mover can have a higher one than the crystal and still carry more. A migration barrier leaves out the cost of forming the defect. Antisites weren't sought beside a guest, while one of the host's own defects stands for any small group that was found with that atom less or more. Too few measurements could be compared to pass or fail our migration barriers in conducting compounds. The mean error of r²SCAN was 1.56 eV for 3 loosely measured activation energies of guests in films of TiN (205% of their size, with all of ours too high). Such measurements disagree widely, and a film may have open gaps between its grains. In MoSi2 and WSi2 a defect's energy can converge slowly with the cell's size. So a weak binding's sign may differ at a lower coverage. For Si sites at this twin the two cells' errors mostly cancel, so the perfect crystal's usual cell is kept. "}], "members": [{"member": "(211) twin boundary", "r²SCAN": -2.32, "PBEsol": -2.27, "RPBE": -2.0}, {"member": "(112)[1-10] symmetric tilt boundary", "note": "For Ni in place of Si, with one Si vacancy, at the boundary: in this narrow cell it can travel through its periodic image, by a closed row of displaced atoms or by leaving a part of itself behind, which is no lone defect's route. Such forms, and the hops whose proposed paths do so, were set aside. ", "r²SCAN": -2.27, "PBEsol": -2.35, "RPBE": -2.06}, {"member": "(114)[1-10] symmetric tilt boundary", "r²SCAN": -3.94, "PBEsol": -3.82, "RPBE": -3.44}], "agreement": {"margin": 0.05, "all methods": {"on_each_member's_sign": {"agree": 3, "disagree": 0}, "on_each_pair's_order": {"agree": 2, "disagree": 0, "too_close_to_tell": 1}}, "PBEsol against r²SCAN": {"on_each_member's_sign": {"agree": 3, "disagree": 0}, "on_each_pair's_order": {"agree": 2, "disagree": 0, "too_close_to_tell": 1}, "mean_difference": 0.03, "mean_absolute_difference_as_percent_of_the_mean_size": 2.9, "mean_absolute_difference_in_changes_between_members_as_percent_of_their_mean_size": 12.0}, "RPBE against r²SCAN": {"on_each_member's_sign": {"agree": 3, "disagree": 0}, "on_each_pair's_order": {"agree": 2, "disagree": 0, "too_close_to_tell": 1}, "mean_difference": 0.343, "mean_absolute_difference_as_percent_of_the_mean_size": 12.1, "mean_absolute_difference_in_changes_between_members_as_percent_of_their_mean_size": 17.4}}}, {"quantity": "migration barrier in the easiest direction less the perfect crystal's, in eV", "methods_and_checks": ["r²SCAN forms and saddles in the DFT code, from a learned potential's search, with the other methods as single points on those structures, scaled to their own lattices. They're at 0 K, with one defect in a small periodic cell. Each migration barrier counts from the lowest state in its own cell, so a boundary that binds the mover can have a higher one than the crystal and still carry more. A migration barrier leaves out the cost of forming the defect. Antisites weren't sought beside a guest, while one of the host's own defects stands for any small group that was found with that atom less or more. Too few measurements could be compared to pass or fail our migration barriers in conducting compounds. The mean error of r²SCAN was 1.56 eV for 3 loosely measured activation energies of guests in films of TiN (205% of their size, with all of ours too high). Such measurements disagree widely, and a film may have open gaps between its grains."], "members": [{"member": "(211) twin boundary", "r²SCAN": 2.0, "PBEsol": 2.13, "RPBE": 1.92}, {"member": "(112)[1-10] symmetric tilt boundary", "note": "For Ni in place of Si, with one Si vacancy, at the boundary: in this narrow cell it can travel through its periodic image, by a closed row of displaced atoms or by leaving a part of itself behind, which is no lone defect's route. Such forms, and the hops whose proposed paths do so, were set aside. ", "r²SCAN": 1.05, "PBEsol": 0.99, "RPBE": 0.97}, {"member": "(114)[1-10] symmetric tilt boundary", "r²SCAN": 1.41, "PBEsol": 1.29, "RPBE": 1.26}], "agreement": {"margin": 0.05, "all methods": {"on_each_member's_sign": {"agree": 3, "disagree": 0}, "on_each_pair's_order": {"agree": 3, "disagree": 0}}, "PBEsol against r²SCAN": {"on_each_member's_sign": {"agree": 3, "disagree": 0}, "on_each_pair's_order": {"agree": 3, "disagree": 0}, "mean_difference": -0.0167, "mean_absolute_difference_as_percent_of_the_mean_size": 7.0, "mean_absolute_difference_in_changes_between_members_as_percent_of_their_mean_size": 26.3}, "RPBE against r²SCAN": {"on_each_member's_sign": {"agree": 3, "disagree": 0}, "on_each_pair's_order": {"agree": 3, "disagree": 0}, "mean_difference": -0.103, "mean_absolute_difference_as_percent_of_the_mean_size": 7.0, "mean_absolute_difference_in_changes_between_members_as_percent_of_their_mean_size": 7.4}}}, {"quantity": "activation energy of that mover's dilute flux in the easiest direction less the perfect crystal's, in eV (with the segregation energy counted)", "methods_and_checks": [{"for": ["(112)[1-10] symmetric tilt boundary"], "about": "r²SCAN forms and saddles in the DFT code, from a learned potential's search, with the other methods as single points on those structures, scaled to their own lattices. They're at 0 K, with one defect in a small periodic cell. Each migration barrier counts from the lowest state in its own cell, so a boundary that binds the mover can have a higher one than the crystal and still carry more. A migration barrier leaves out the cost of forming the defect. Antisites weren't sought beside a guest, while one of the host's own defects stands for any small group that was found with that atom less or more. Too few measurements could be compared to pass or fail our migration barriers in conducting compounds. The mean error of r²SCAN was 1.56 eV for 3 loosely measured activation energies of guests in films of TiN (205% of their size, with all of ours too high). Such measurements disagree widely, and a film may have open gaps between its grains. In MoSi2 and WSi2 a defect's energy can converge slowly with the cell's size. So a weak binding's sign may differ at a lower coverage. For Si sites at this twin the two cells' errors mostly cancel, so the perfect crystal's usual cell is kept. "}, {"for": ["(114)[1-10] symmetric tilt boundary"], "about": "r²SCAN forms and saddles in the DFT code, from a learned potential's search, with the other methods as single points on those structures, scaled to their own lattices. They're at 0 K, with one defect in a small periodic cell. Each migration barrier counts from the lowest state in its own cell, so a boundary that binds the mover can have a higher one than the crystal and still carry more. A migration barrier leaves out the cost of forming the defect. Antisites weren't sought beside a guest, while one of the host's own defects stands for any small group that was found with that atom less or more. Too few measurements could be compared to pass or fail our migration barriers in conducting compounds. The mean error of r²SCAN was 1.56 eV for 3 loosely measured activation energies of guests in films of TiN (205% of their size, with all of ours too high). Such measurements disagree widely, and a film may have open gaps between its grains. The perfect crystal's energy, from which a segregation energy counts, is corrected to a cell of 432 sites, by a method's own change there, or else by that of r²SCAN (or RPBE, for RPBE+D4). In MoSi2 and WSi2 a defect's energy can converge slowly with the cell's size. So a weak binding's sign may differ at a lower coverage. "}], "members": [{"member": "(112)[1-10] symmetric tilt boundary", "note": "For Ni in place of Si, with one Si vacancy, at the boundary: in this narrow cell it can travel through its periodic image, by a closed row of displaced atoms or by leaving a part of itself behind, which is no lone defect's route. Such forms, and the hops whose proposed paths do so, were set aside. ", "r²SCAN": -1.22, "PBEsol": -1.36, "RPBE": -1.09}, {"member": "(114)[1-10] symmetric tilt boundary", "r²SCAN": -2.53, "PBEsol": -2.53, "RPBE": -2.18}], "agreement": {"margin": 0.05, "all methods": {"on_each_member's_sign": {"agree": 2, "disagree": 0}, "on_each_pair's_order": {"agree": 1, "disagree": 0}}, "PBEsol against r²SCAN": {"on_each_member's_sign": {"agree": 2, "disagree": 0}, "on_each_pair's_order": {"agree": 1, "disagree": 0}, "mean_difference": -0.07, "mean_absolute_difference_as_percent_of_the_mean_size": 3.7, "mean_absolute_difference_in_changes_between_members_as_percent_of_their_mean_size": 10.7}, "RPBE against r²SCAN": {"on_each_member's_sign": {"agree": 2, "disagree": 0}, "on_each_pair's_order": {"agree": 1, "disagree": 0}, "mean_difference": 0.24, "mean_absolute_difference_as_percent_of_the_mean_size": 12.8, "mean_absolute_difference_in_changes_between_members_as_percent_of_their_mean_size": 16.8}}}]}